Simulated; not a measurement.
{"material": "R-3m B(01-12) on Pmc2₁ ScAlN₂(010) [wurtzite (10-10)]", "family": "junctions of semiconductors and insulators", "design": {"substrate": "ScAlN2", "film": "B", "fit": 1}, "method": "One abrupt interface between two stoichiometric slabs in vacuum, at 0 K, with the film strained to the substrate. Indices are on the axes of each space group's standard setting. Each crystal was relaxed beforehand in r²SCAN+rVV10 in VASP. The learned potential PET-MAD ranked its faces and endings, and with D3 chose the arrangement, and but for magnetic metals and some other magnets set the film's thinning and inner displacements and each slab's far face, which DFT holds as they are. r²SCAN+rVV10 in our DFT code (PAW, 480 eV, dipole correction) relaxed up to 6 Å on each side of the interface, and the same atoms of each slab alone, for up to three pairs of endings. The values are those of the pair with the highest work of separation less the cost of its two cuts, which is the potential's less what the bare slabs gain in DFT. Band edges are those of the unstrained bulk crystals in HSE06, plus any spin–orbit shift from r²SCAN in VASP, lined up by the atoms' potentials in each slab's middle, and followed to the interface along any field there.", "check_against_measurements": {"summary": "The valence offsets were compared with published measurements on 103 pairs, whatever face was measured, and the conduction offsets on 40, many of them derived from measured gaps. They were 0.91 and 0.93 eV off (root mean square). Half of the valence offsets were within 0.38 eV, but 19 missed by over 1 eV, and the worst by 3.9 eV. Sorted afterwards, those with a face that is said to be made neutral by a partly filled plane, or with a warning of a field, did no better than predicting no change, and those with a gap of over 6 eV were about 1.2 eV off. The work and the dipole are unchecked. About a fifth of the library was added after this comparison: most of its magnets, ordered alloys and semimetals, every crystal of over 24 atoms, and those with Pr, Nd or a noble gas.", "properties": {"valence offset": {"bar": "missed, with a mean error in a change of 0.92 eV, against a bar of 0.35 and 1.76 for predicting no change", "least_change_taken_as_resolved": "0.95 eV"}, "conduction offset": {"bar": "missed, with a mean error in a change of 0.70 eV, against a bar of 0.35 and 1.42 for predicting no change", "least_change_taken_as_resolved": "0.95 eV"}}}, "known_limit": "Our DFT code often warns that a k-mesh, which is shifted off Γ, lacks the crystal's symmetry. For 107 bulk crystals with that warning, the HSE06 gaps were within 0.1 eV of VASP's. Its effect on the slabs is untested.", "warnings": ["Under this face, ScAlN₂'s ordered cell has planes with unlike shares of Sc and Al, where a random alloy's are alike. So its bare levels and the values belong to this ordering and ending, and needn't be the alloy's.", "ScAlN₂ is a small ordered cell, which stands for a crystal whose mixed atoms are usually disordered. Its gap and band edges may differ from a random one's by a few tenths of an eV.", "Nothing tests how far the two crystals would react in time, or whether this interface could be grown. Other faces, endings or oxygen contents can give very different values."], "substrate": {"formula": "ScAlN2", "space_group": "Pmc2_1", "lattice_lengths_A": [3.322, 5.916, 4.934], "face": "(010)", "cells_in_the_ending": 1, "outer_planes_before_relaxing": "ScN, AlN at 1.0 Å, AlN at 2.8 Å", "on_the_relaxed_bare_face": "each element's outermost atom lies at a depth of 0.0 Å for Sc, 0.0 Å for N and 0.9 Å for Al", "hse06_gap_eV": 4.21, "r2scan_rvv10_gap_without_spin_orbit_coupling_eV": 3.37, "spin_orbit_coupling_included": false, "bare_ionisation_energy_eV": 4.51, "bare_electron_affinity_eV": 0.3}, "film": {"formula": "B", "space_group": "R-3m", "lattice_lengths_A": [4.896, 4.896, 12.508], "face": "(01-12)", "cells_in_the_ending": 1, "outer_planes_before_relaxing": "B, B₂ at 0.4 Å, B₂ at 1.0 Å, B₂ at 1.6 Å", "note": "The lattice lengths are the unstrained crystal's, and the bare levels the strained film's.", "hse06_gap_eV": 2.05, "r2scan_rvv10_gap_without_spin_orbit_coupling_eV": 1.59, "spin_orbit_coupling_included": false, "bare_ionisation_energy_eV": 5.4, "bare_electron_affinity_eV": 3.35}, "fit": "2 cells of B(01-12) on 3 of ScAlN₂(010), with [2-1-10] along [001], in 49.2 Å² and 216 atoms; the film is strained by +0.8% and −1.1% in the plane and +0.1% along its normal", "values": {"valence_offset_eV": 1.81, "conduction_offset_eV": -0.35, "work_of_separation_J_per_m2": 3.07, "shortest_distance_across_A": 1.5, "interface_dipole_eV": 2.69, "alignment": "straddling (type I), with the lower conduction edge in B and the higher valence edge in B"}, "standard_errors": {}, "definitions": {"valence_offset_eV": "The film's valence edge less the substrate's.", "conduction_offset_eV": "The film's conduction edge less the substrate's.", "work_of_separation_J_per_m2": "The energy to part the interface into two relaxed slabs, with the film still strained.", "shortest_distance_across_A": "The shortest distance between an atom of the substrate and one of the film.", "interface_dipole_eV": "How far joining raises the film's levels against the substrate's, from where a common vacuum level puts them."}, "search": ["the learned potential PET-MAD, with D3's dispersion, relaxed 32 placings, and has a work of separation of 3.47 J/m² for this one", "ScAlN₂ ends, before relaxing and in one cell of its face, in ScN, AlN at 1.0 Å, AlN at 2.8 Å", "B ends, before relaxing and in one cell of its face, in B, B₂ at 0.4 Å, B₂ at 1.0 Å, B₂ at 1.6 Å", "ScAlN₂'s indices are on its ordered cell's axes, and its (010) is the (10-10) face of its parent wurtzite"], "other_endings": [], "bonding": "shortest distance across 1.50 Å (B–N, the film's atom first); contacts within 1.17 times their covalent radii and 0.7 Å of both atoms' shortest: B–N 6.1 per nm² at 1.50–1.59 Å, B–Sc 14.2 per nm² at 2.35–2.73 Å", "structure": {"cell_A": [[0.0, 4.934, 0.0], [-9.965, 0.0, 0.0], [0.0, 0.0, 53.76]], "symbols": "Sc N Al N N Al N Sc Sc N Al N N Al N Sc Sc N Al N N Al N Sc Sc N Al N N Al N Sc Sc N Al N N Al N Sc Sc N Al N N Al N Sc Sc N Al N N Al N Sc Sc N Al N N Al N Sc Sc N Al N N Al N Sc Sc N Al N N Al N Sc Sc N Al N N Al N Sc Sc N Al N N Al N Sc B B B B B B B B B B B B B B B B B B B B B B B B B B B B B B B B B B B B B B B B B B B B B B B B B B B B B B B B B B B B B B B B B B B B B B B B B B B B B B B B B B B B B B B B B B B B B B B B B B B B B B B B B B B B B B B B B B B B B B B B", "substrate_atoms": 96, "positions_from_the_learned_potential_A": [[-6.65, 4.9, 7.0], [-6.65, 2.86, 7.02], [-4.99, 2.43, 7.86], [-4.99, 0.51, 8.01], [-4.99, 2.97, 9.68], [-4.99, 4.84, 9.8], [-6.65, 0.31, 10.7], [-6.65, 2.47, 10.75], [-6.64, 0.0, 12.82], [-6.64, 2.77, 12.87], [-4.98, 2.38, 13.79], [-4.98, 0.5, 13.91], [-4.98, 2.96, 15.56], [-4.98, 4.84, 15.68], [-6.64, 0.31, 16.61], [-6.64, 2.47, 16.66], [-6.64, 0.0, 18.73], [-6.64, 2.77, 18.78], [-4.98, 2.38, 19.71], [-4.98, 0.5, 19.83], [-4.98, 2.96, 21.48], [-4.98, 4.84, 21.6], [-6.64, 0.31, 22.53], [-6.64, 2.47, 22.57], [-6.64, 0.0, 24.6], [-6.64, 2.79, 24.68], [-4.97, 2.38, 25.59], [-4.98, 0.51, 25.67], [-4.93, 2.97, 27.36], [-5.01, 4.85, 27.39], [-6.59, 0.52, 28.4], [-6.63, 2.59, 28.4], [-3.33, 4.9, 7.0], [-3.33, 2.86, 7.02], [-1.67, 2.43, 7.86], [-1.67, 0.51, 8.01], [-1.67, 2.97, 9.68], [-1.67, 4.84, 9.8], [-3.33, 0.31, 10.7], [-3.33, 2.47, 10.75], [-3.32, 0.0, 12.82], [-3.32, 2.77, 12.87], [-1.66, 2.38, 13.79], [-1.66, 0.5, 13.91], [-1.66, 2.96, 15.56], [-1.66, 4.84, 15.68], [-3.32, 0.31, 16.61], [-3.32, 2.47, 16.66], [-3.32, 0.0, 18.73], [-3.32, 2.77, 18.78], [-1.66, 2.38, 19.71], [-1.66, 0.5, 19.83], [-1.66, 2.96, 21.48], [-1.66, 4.84, 21.6], [-3.32, 0.31, 22.53], [-3.32, 2.47, 22.57], [-3.31, 4.93, 24.62], [-3.31, 2.77, 24.68], [-1.69, 2.37, 25.64], [-1.69, 0.48, 25.8], [-1.74, 2.93, 27.42], [-1.72, 4.81, 27.58], [-3.5, 0.21, 28.5], [-3.31, 2.54, 28.69], [-0.01, 4.9, 7.0], [-0.01, 2.86, 7.02], [-8.31, 2.43, 7.86], [-8.31, 0.51, 8.01], [-8.31, 2.97, 9.68], [-8.31, 4.84, 9.8], [-0.0, 0.31, 10.7], [-0.0, 2.47, 10.75], [0.0, 0.0, 12.82], [0.0, 2.77, 12.87], [-8.3, 2.38, 13.79], [-8.3, 0.5, 13.91], [-8.3, 2.96, 15.56], [-8.3, 4.84, 15.68], [0.0, 0.31, 16.61], [0.0, 2.47, 16.66], [0.0, 0.0, 18.73], [0.0, 2.77, 18.78], [-8.3, 2.38, 19.71], [-8.3, 0.5, 19.83], [-8.3, 2.96, 21.48], [-8.3, 4.84, 21.6], [0.0, 0.31, 22.53], [0.0, 2.47, 22.57], [-0.02, 0.01, 24.66], [-0.03, 2.78, 24.71], [-8.31, 2.4, 25.6], [-8.29, 0.53, 25.69], [-8.31, 3.02, 27.37], [-8.23, 4.89, 27.44], [-9.86, 0.29, 28.26], [-0.06, 2.49, 28.52], [-0.36, 4.84, 46.76], [-8.97, 0.71, 46.4], [-8.97, 4.03, 46.4], [-0.46, 1.48, 45.86], [-0.46, 3.26, 45.86], [-1.39, 4.84, 45.41], [-7.98, 4.84, 45.29], [-8.93, 3.37, 44.81], [-8.93, 1.37, 44.81], [-0.52, 3.97, 44.18], [-0.52, 0.77, 44.18], [-8.98, 4.84, 43.8], [-7.97, 2.37, 43.42], [-1.49, 3.25, 43.03], [-1.49, 1.49, 43.03], [-8.05, 3.83, 42.39], [-8.05, 0.93, 42.39], [-9.0, 2.37, 41.94], [-0.68, 2.37, 41.79], [-1.63, 0.91, 41.34], [-1.62, 3.81, 41.35], [-8.17, 1.5, 40.69], [-8.17, 3.24, 40.69], [-1.68, 2.38, 40.32], [-0.66, 4.83, 39.9], [-9.12, 0.78, 39.53], [-9.12, 3.96, 39.53], [-0.71, 1.36, 38.87], [-0.72, 3.39, 38.87], [-1.66, 4.84, 38.43], [-8.29, 4.84, 38.28], [-9.24, 3.38, 37.83], [-9.23, 1.35, 37.83], [-0.84, 3.97, 37.18], [-0.83, 0.78, 37.17], [-9.29, 4.84, 36.8], [-8.27, 2.36, 36.39], [-1.78, 3.25, 36.02], [-1.78, 1.49, 36.01], [-8.33, 3.83, 35.36], [-8.33, 0.93, 35.36], [-9.27, 2.37, 34.92], [-0.95, 2.37, 34.77], [-1.91, 0.93, 34.34], [-1.9, 3.82, 34.35], [-8.45, 1.5, 33.67], [-8.46, 3.25, 33.65], [-1.99, 2.38, 33.3], [-0.94, 4.87, 33.0], [-9.4, 0.79, 32.5], [-9.4, 4.01, 32.49], [-1.05, 1.39, 31.99], [-1.03, 3.46, 31.95], [-1.99, 4.88, 31.55], [-8.61, 4.87, 31.15], [-9.59, 3.35, 30.85], [-9.6, 1.51, 30.89], [-1.19, 4.04, 30.33], [-1.23, 0.85, 30.37], [-9.8, 0.07, 29.73], [-5.34, 4.84, 46.76], [-3.99, 0.71, 46.4], [-3.99, 4.03, 46.4], [-5.45, 1.48, 45.86], [-5.45, 3.26, 45.86], [-6.37, 4.84, 45.41], [-3.0, 4.84, 45.29], [-3.94, 3.37, 44.81], [-3.95, 1.37, 44.81], [-5.5, 3.97, 44.18], [-5.5, 0.77, 44.18], [-4.0, 4.84, 43.8], [-2.99, 2.37, 43.42], [-6.47, 3.25, 43.03], [-6.47, 1.49, 43.03], [-3.07, 3.83, 42.39], [-3.07, 0.93, 42.39], [-4.01, 2.37, 41.94], [-5.66, 2.37, 41.79], [-6.61, 0.91, 41.34], [-6.61, 3.81, 41.35], [-3.19, 1.5, 40.69], [-3.18, 3.24, 40.69], [-6.66, 2.38, 40.32], [-5.64, 4.83, 39.9], [-4.13, 0.78, 39.53], [-4.14, 3.96, 39.53], [-5.7, 1.36, 38.87], [-5.7, 3.39, 38.87], [-6.64, 4.84, 38.43], [-3.31, 4.84, 38.28], [-4.26, 3.38, 37.83], [-4.25, 1.35, 37.83], [-5.82, 3.97, 37.18], [-5.81, 0.78, 37.17], [-4.31, 4.84, 36.8], [-3.29, 2.36, 36.39], [-6.76, 3.25, 36.02], [-6.76, 1.49, 36.01], [-3.34, 3.83, 35.36], [-3.35, 0.93, 35.36], [-4.29, 2.37, 34.92], [-5.94, 2.37, 34.77], [-6.89, 0.92, 34.32], [-6.9, 3.82, 34.32], [-3.51, 1.5, 33.67], [-3.48, 3.26, 33.7], [-6.95, 2.35, 33.28], [-6.0, 4.83, 32.86], [-4.52, 0.76, 32.53], [-4.46, 3.97, 32.58], [-6.04, 1.32, 31.78], [-5.97, 3.35, 31.86], [-6.94, 4.77, 31.25], [-3.6, 4.84, 31.39], [-4.43, 3.25, 30.96], [-4.5, 1.42, 30.88], [-5.86, 3.85, 30.25], [-6.02, 0.51, 29.86], [-4.25, 0.0, 29.8]], "relaxed_positions_A": [[-6.65, 4.9, 7.0], [-6.65, 2.86, 7.02], [-4.99, 2.43, 7.86], [-4.99, 0.51, 8.01], [-4.99, 2.97, 9.68], [-4.99, 4.84, 9.8], [-6.65, 0.31, 10.7], [-6.65, 2.47, 10.75], [-6.64, 0.0, 12.82], [-6.64, 2.77, 12.87], [-4.98, 2.38, 13.79], [-4.98, 0.5, 13.91], [-4.98, 2.96, 15.56], [-4.98, 4.84, 15.68], [-6.64, 0.31, 16.61], [-6.64, 2.47, 16.66], [-6.64, 0.0, 18.73], [-6.64, 2.77, 18.78], [-4.98, 2.38, 19.71], [-4.98, 0.5, 19.83], [-4.98, 2.96, 21.48], [-4.98, 4.84, 21.6], [-6.64, 0.31, 22.53], [-6.64, 2.47, 22.57], [-6.65, 0.0, 24.61], [-6.65, 2.79, 24.68], [-4.97, 2.38, 25.6], [-4.98, 0.5, 25.67], [-4.94, 2.97, 27.36], [-5.0, 4.85, 27.4], [-6.59, 0.51, 28.4], [-6.63, 2.58, 28.41], [-3.33, 4.9, 7.0], [-3.33, 2.86, 7.02], [-1.67, 2.43, 7.86], [-1.67, 0.51, 8.01], [-1.67, 2.97, 9.68], [-1.67, 4.84, 9.8], [-3.33, 0.31, 10.7], [-3.33, 2.47, 10.75], [-3.32, 0.0, 12.82], [-3.32, 2.77, 12.87], [-1.66, 2.38, 13.79], [-1.66, 0.5, 13.91], [-1.66, 2.96, 15.56], [-1.66, 4.84, 15.68], [-3.32, 0.31, 16.61], [-3.32, 2.47, 16.66], [-3.32, 0.0, 18.73], [-3.32, 2.77, 18.78], [-1.66, 2.38, 19.71], [-1.66, 0.5, 19.83], [-1.66, 2.96, 21.48], [-1.66, 4.84, 21.6], [-3.32, 0.31, 22.53], [-3.32, 2.47, 22.57], [-3.31, 4.93, 24.64], [-3.31, 2.77, 24.68], [-1.69, 2.36, 25.65], [-1.69, 0.47, 25.81], [-1.73, 2.91, 27.43], [-1.71, 4.8, 27.6], [-3.49, 0.2, 28.5], [-3.33, 2.54, 28.7], [-0.01, 4.9, 7.0], [-0.01, 2.86, 7.02], [-8.31, 2.43, 7.86], [-8.31, 0.51, 8.01], [-8.31, 2.97, 9.68], [-8.31, 4.84, 9.8], [-0.0, 0.31, 10.7], [-0.0, 2.47, 10.75], [0.0, 0.0, 12.82], [0.0, 2.77, 12.87], [-8.3, 2.38, 13.79], [-8.3, 0.5, 13.91], [-8.3, 2.96, 15.56], [-8.3, 4.84, 15.68], [0.0, 0.31, 16.61], [0.0, 2.47, 16.66], [0.0, 0.0, 18.73], [0.0, 2.77, 18.78], [-8.3, 2.38, 19.71], [-8.3, 0.5, 19.83], [-8.3, 2.96, 21.48], [-8.3, 4.84, 21.6], [0.0, 0.31, 22.53], [0.0, 2.47, 22.57], [-0.02, 0.01, 24.67], [-0.03, 2.78, 24.7], [-8.31, 2.4, 25.62], [-8.29, 0.51, 25.7], [-8.33, 3.0, 27.39], [-8.23, 4.88, 27.46], [-9.85, 0.29, 28.29], [-0.07, 2.48, 28.55], [-0.37, 4.85, 46.83], [-8.98, 0.73, 46.47], [-8.99, 4.04, 46.47], [-0.48, 1.49, 45.94], [-0.48, 3.27, 45.93], [-1.41, 4.85, 45.49], [-7.99, 4.85, 45.37], [-8.94, 3.38, 44.88], [-8.95, 1.38, 44.88], [-0.53, 3.98, 44.26], [-0.53, 0.79, 44.26], [-9.0, 4.85, 43.87], [-7.99, 2.38, 43.49], [-1.5, 3.26, 43.11], [-1.5, 1.5, 43.1], [-8.07, 3.84, 42.46], [-8.07, 0.94, 42.46], [-9.01, 2.38, 42.02], [-0.69, 2.38, 41.87], [-1.64, 0.93, 41.42], [-1.64, 3.82, 41.42], [-8.19, 1.51, 40.76], [-8.18, 3.25, 40.76], [-1.69, 2.39, 40.39], [-0.68, 4.84, 39.98], [-9.13, 0.79, 39.61], [-9.13, 3.97, 39.6], [-0.73, 1.37, 38.95], [-0.73, 3.41, 38.94], [-1.68, 4.85, 38.5], [-8.31, 4.85, 38.35], [-9.26, 3.39, 37.9], [-9.25, 1.36, 37.91], [-0.85, 3.98, 37.25], [-0.84, 0.79, 37.25], [-9.3, 4.86, 36.87], [-8.29, 2.38, 36.46], [-1.79, 3.26, 36.09], [-1.8, 1.51, 36.09], [-8.34, 3.84, 35.43], [-8.34, 0.94, 35.43], [-9.29, 2.38, 34.99], [-0.97, 2.38, 34.84], [-1.93, 0.94, 34.4], [-1.92, 3.83, 34.41], [-8.45, 1.51, 33.73], [-8.45, 3.26, 33.72], [-1.97, 2.39, 33.37], [-0.94, 4.86, 33.03], [-9.39, 0.79, 32.56], [-9.38, 4.0, 32.55], [-1.03, 1.38, 32.04], [-1.02, 3.44, 32.0], [-1.97, 4.87, 31.6], [-8.6, 4.87, 31.19], [-9.58, 3.35, 30.9], [-9.59, 1.49, 30.93], [-1.18, 4.0, 30.36], [-1.2, 0.86, 30.42], [-9.79, 0.05, 29.77], [-5.36, 4.85, 46.83], [-4.0, 0.73, 46.47], [-4.0, 4.04, 46.47], [-5.46, 1.49, 45.94], [-5.46, 3.27, 45.93], [-6.39, 4.85, 45.49], [-3.01, 4.85, 45.37], [-3.96, 3.38, 44.88], [-3.96, 1.38, 44.88], [-5.52, 3.98, 44.26], [-5.52, 0.79, 44.26], [-4.02, 4.85, 43.87], [-3.0, 2.38, 43.49], [-6.48, 3.26, 43.11], [-6.48, 1.5, 43.1], [-3.08, 3.84, 42.46], [-3.09, 0.94, 42.46], [-4.03, 2.38, 42.02], [-5.68, 2.38, 41.87], [-6.63, 0.93, 41.42], [-6.62, 3.82, 41.42], [-3.2, 1.51, 40.76], [-3.2, 3.25, 40.76], [-6.67, 2.39, 40.39], [-5.66, 4.84, 39.98], [-4.15, 0.79, 39.61], [-4.15, 3.97, 39.6], [-5.71, 1.37, 38.95], [-5.72, 3.41, 38.94], [-6.66, 4.85, 38.5], [-3.32, 4.85, 38.35], [-4.27, 3.39, 37.9], [-4.27, 1.36, 37.91], [-5.83, 3.98, 37.25], [-5.83, 0.79, 37.25], [-4.32, 4.86, 36.87], [-3.31, 2.38, 36.46], [-6.78, 3.26, 36.09], [-6.78, 1.51, 36.09], [-3.36, 3.84, 35.43], [-3.36, 0.94, 35.43], [-4.3, 2.38, 34.99], [-5.95, 2.38, 34.84], [-6.9, 0.93, 34.38], [-6.91, 3.83, 34.38], [-3.5, 1.52, 33.73], [-3.48, 3.27, 33.76], [-6.93, 2.37, 33.35], [-5.99, 4.84, 32.89], [-4.48, 0.77, 32.58], [-4.44, 3.96, 32.62], [-6.02, 1.32, 31.82], [-5.96, 3.36, 31.92], [-6.91, 4.79, 31.29], [-3.59, 4.82, 31.4], [-4.43, 3.25, 31.0], [-4.51, 1.41, 30.88], [-5.9, 3.8, 30.27], [-5.99, 0.48, 29.87], [-4.25, 0.01, 29.81]], "largest_force_eV_per_A": 0.059}, "run_times": ["structure search with the learned potential PET-MAD and D3 (216 atoms): 459 s on 16 vCPUs (AMD EPYC).", "r²SCAN+rVV10 potentials and edges of a bulk crystal in our DFT code, 2 runs (8 to 12 atoms): 4 s each on 16 vCPUs (AMD EPYC).", "HSE06 band edges of a bulk crystal in our DFT code, 2 runs (8 to 12 atoms): 5 to 7 s each on 16 vCPUs (AMD EPYC, Intel Xeon).", "r²SCAN+rVV10 relaxation of a slab in our DFT code, 3 runs (96 to 216 atoms): 99 to 993 s each on 16 vCPUs (Intel Xeon).", "r²SCAN+rVV10 single point of a slab in our DFT code, 3 runs (96 to 216 atoms): 24 to 182 s each on 16 vCPUs (Intel Xeon)."]}